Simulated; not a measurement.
{"formula": "Y3AlVS7", "space_group": "P6_3", "property": "magnetic ground state among collinear orders", "method": {"name": "r²SCAN", "program": "dft", "known_error": "On insulators without a U in our tests, it told rightly whether a magnet has a net moment or is an antiferromagnet in 124 of 135, missed measured ordered moments by 0.4 μB on average, and gave an order to 9 of 22 that really have none. Its competing phases and elements may have used one too. Put on one zero, their energies agreed within 0.13 meV per atom in nine of ten, but about one magnetic run in fifty ended in another state."}, "notes": ["The moments are spins alone, and a site's is that within a sphere whose radius is about 0.4 of its atom's shortest bond."], "caution": "Some of these results are doubtful; see the notes after them.", "structure": {"cell": {"a": 9.629, "c": 6.156}, "sites": [["Y", "6c", 0.1535, 0.3789, 0], ["Al", "2b", "1/3", "2/3", 0.4254], ["V", "2a", 0, 0, 0.3406], ["S", "2b", "1/3", "2/3", 0.788], ["S", "6c", 0.0919, 0.5712, 0.2707], ["S", "6c", 0.1029, 0.2365, 0.5932]], "relaxed_in": "r²SCAN", "starting_structure": "a guess, made by putting other elements into another crystal's structure, and relaxing or resizing it with learned potentials"}, "values": {"magnetic_order": "antiferromagnetic", "kind_of_order_is_decided_in_this_method": true, "net_moment_μB_per_formula_unit": 0.0, "site_moments_μB": {"V": [2.18, -2.18]}, "list_of_orders": [{"order": "the ground state's order (spins opposed in all of the V–V pairs at 3.10 Å and none at 9.61 Å)", "energy_meV_per_magnetic_atom": -169}, {"order": "spins opposed in all of the V–V pairs at 3.10 Å and 2/3 at 9.61 Å", "energy_meV_per_magnetic_atom": -169}, {"order": "spins opposed in half of the V–V pairs at 3.10 Å and none at 9.61 Å", "energy_meV_per_magnetic_atom": -100}, {"order": "spins opposed in half of the V–V pairs at 3.10 Å and 2/3 at 9.61 Å", "energy_meV_per_magnetic_atom": -100}, {"order": "parallel spins", "energy_meV_per_magnetic_atom": 0}]}, "ground_state": {"method": "r²SCAN", "program": "dft", "energy_above_hull_meV_per_atom": 0}, "notes_on_the_results": {"notes": ["By their coarse meshes of k-points, the list's energies can be several meV off.", "Spins are opposed in all of the V–V pairs at 3.08 Å. The spins form alternating (001) layers, 3.1 Å apart.", "This is the lowest state found from seven collinear starts. The list's distances and energies, per V, are from rougher runs with fewer k-points, on the structure relaxed from parallel spins. With the two compared states relaxed and with the full k-points, this state lies 175 meV per V below parallel spins. The list leaves out further states, from +0.1 up.", "Without a U, the gap in r²SCAN of a compound with moments on an open d shell can be several times too narrow."]}}